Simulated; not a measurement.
{"reaction": "WH2Cp2 + TiCl4 → WHCp2Cl + TiHCl3", "what": "Exchange of ligands in the gas: H on W changes places with Cl on the Ti of TiCl4.", "abbreviations": {"Cp": "cyclopentadienyl, C5H5"}, "about": "One reaction of two uncharged molecules in the gas. The first is a precursor for atomic layer or chemical vapour deposition, a fragment of one or the product of its earlier exchanges, and the other a co-reactant, etchant, by-product or radical that it may meet. Such reactions run where doses overlap, and are only analogues of those on a surface. The reaction was listed by rule, so the same pair may react faster in another way, and its molecules may never have been made. Each is taken as a monomer, though some, such as BH3 and many of Al's, dimerise. Formulas show which atoms are joined, and no multiple bonds.", "method": {"program": "PySCF 2.15.1, in Gaussian basis sets with density fitting. Elements beyond Kr have scalar-relativistic core potentials, and lighter ones no relativity.", "search": "The learned potential OrbMol-v2 searched each molecule's shapes, conformers and spins. It sought the path from random guesses with the bonds half made, and by drawing the free molecules together, and followed each saddle down on both sides. Isomers of one complex are taken to interconvert freely.", "structures": "The lowest few forms of each molecule and the lowest path's saddles were relaxed in ωB97X-D3(BJ), in def2-TZVP with def2-SVP on C and H. So were that path's intermediates, and the reactants' complex and the deepest one where the potential binds them by over 34 kJ/mol, in one whole spin. That functional also gave the harmonic vibrations (by finite differences), the dipoles, the Mayer bond orders and the Hirshfeld charges, whose free atoms are spherical, spin-restricted Hartree–Fock ones.", "energies": "Single points on those structures in def2-TZVPD, with no counterpoise correction. ωB97M-V is the main method, and each molecule has the spin that is lowest in it. Open shells are unrestricted, and so is a singlet saddle, pair's complex or molecule with a partly filled d shell, where ωB97X-D3(BJ) finds that lower. Those states were tested for stability only in that functional, from which the others start. The d⁰ molecules of Cr, Ru and Os were tested too, unless a doubt says otherwise, but are taken as open shells only where all four functionals prefer that by 8 kJ/mol or more, since exact exchange favours it. Other singlet molecules are restricted and untested. r²SCAN has no exact exchange, and usually puts barriers too low. Spin–orbit coupling is left out, but for the levels of free O, OH and halogen atoms, which are from separate first-order PBE0 runs in our DFT code.", "thermal_terms": "Ideal gases at 1 bar, of rigid rotors with unscaled harmonic vibrations, each in one conformer. The entropy of modes under about 100 cm⁻¹ is damped by Grimme's formula. All the methods share these terms.", "rates": "Transition-state theory from the free reactants over each saddle, with Eckart's tunnelling. That is in series with their meeting, as hard spheres 5 Å across, and with the products' parting, by detailed balance with such a meeting (or for a single product, with its falling apart at kT/h). They're forward rates, in the limit of high pressure, with any complex in a steady state. An error of 10 kJ/mol changes one eightfold at 300 °C. The shared entropies' error can be tenfold too, and isn't in the spread."}, "known_errors": ["Against measurements on small molecules, ωB97M-V missed three of our five marks. Its reaction enthalpies are off by 7 kJ/mol on average (8%) in 27 cases with no transition metal, which passed, and by 20 (24%) in 14 with one, which missed. Its 16 rates of abstraction are off threefold on average, which passed. Its 12 other rates are off twentyfold, and their changes between like cases by 106%, which missed. The worst are its only two of transition metals: Ti(NMe2)4 with NH3 is ten million times too slow, for no known reason, and Fe(CO)4 with H2, which changes spin, 20,000 times too fast. Its 20 activation energies are off by 7 kJ/mol (42%), which missed. In that order CCSD(T), which lacks that Ti case, is off by 6%, 16%, elevenfold, eightfold and 21%. Four more cases have no calculated rate. Nearly all the rates are of silanes and germanes, and none is of Mo, W, Ru, Rh or Ir, nor of an exchange between centres, a silylation, an addition to an oxo or a transfer of O.", "In 47 random cases with a rate, most of them small, a separate search from other random starts gave one over ten times higher in 1 (2%), by 300,000 times, and over ten times lower in 2.", "DFT refines only the potential's lowest saddle for a stage, unless that fails. "], "molecules": {"WH2Cp2": {"spin": "singlet", "reacting_bonds": ["W–H 1.70 Å, order 0.90"], "charges_e": ["W +0.17"], "dipole_D": 1.55, "symmetry_number": 2}, "TiCl4": {"spin": "singlet", "reacting_bonds": ["Ti–Cl 2.16 Å, order 1.20"], "dipole_D": 0.0, "symmetry_number": 12}, "WHCp2Cl": {"spin": "singlet", "reacting_bonds": ["W–Cl 2.45 Å, order 0.83"], "charges_e": ["W +0.27"], "dipole_D": 4.78, "symmetry_number": 1}, "TiHCl3": {"spin": "singlet", "reacting_bonds": ["Ti–H 1.65 Å, order 0.97"], "dipole_D": 0.0, "symmetry_number": 3}}, "reaction_enthalpy_at_298_K_kJ_mol": {"ωB97M-V": 94.2, "PW6B95-D3(BJ)": 103.8, "PBE0-D3(BJ)": 109.8, "r²SCAN-D4": 119.7, "range": "25.5 kJ/mol, 24% of their mean size", "signs": "agree"}, "of_which_zero_point_kJ_mol": -2.4, "reaction_entropy_at_298_K_J_mol_K": 18.2, "ωB97M-V_reaction_free_energy_at_1_bar_kJ_mol": {"100 °C": 87.5, "200 °C": 85.8, "300 °C": 84.0, "400 °C": 82.2}, "paths": [{"whole_spin": "singlet", "tries": 208, "path": "The lowest found. A lower one may exist.", "stages": [{"imaginary_mode_cm-1": "252i", "enthalpy_over_the_free_reactants_at_298_K_kJ_mol": {"ωB97M-V": 85.0, "PW6B95-D3(BJ)": 73.1, "PBE0-D3(BJ)": 77.4, "r²SCAN-D4": 89.8, "range": "16.7 kJ/mol, 21% of their mean size", "signs": "agree"}, "of_which_zero_point_kJ_mol": 3.2, "entropy_at_298_K_J_mol_K": -175.8, "parting": ["W–H 2.08 Å, order 0.18", "Ti–Cl 2.35 Å, order 0.78"], "forming": ["W–Cl 2.87 Å, order 0.44", "Ti–H 1.63 Å, order 0.75"], "other_bonds_between_the_two": ["W–Ti 3.51 Å, order 0.17"], "charge_on_the_first_reactants_atoms_e": 0.53, "structure_Å": "W 0.00 0.00 0.00; C 1.62 0.57 -1.61; H 2.50 1.15 -1.33; C 1.53 -0.84 -1.54; H 2.34 -1.52 -1.28; C 0.18 -1.21 -1.86; H -0.19 -2.23 -1.97; C -0.54 0.01 -2.15; H -1.55 0.07 -2.53; C 0.36 1.12 -1.98; H 0.14 2.17 -2.11; C -1.71 -1.26 0.69; H -1.91 -2.27 0.33; C -2.21 -0.03 0.14; H -2.88 0.06 -0.71; C -1.79 1.06 0.98; H -2.00 2.12 0.85; C -1.05 0.48 2.05; H -0.53 1.05 2.82; C -1.00 -0.92 1.89; H -0.49 -1.62 2.56; H 0.49 1.98 0.40; H 0.88 -1.27 0.62; Ti 1.56 2.91 1.21; Cl 3.43 3.44 0.11; Cl 2.24 0.70 1.65; Cl 1.06 3.36 3.33; Cl 0.15 4.35 0.20"}], "lowest_complexes_found": [{"what": "the products' complex", "enthalpy_over_the_free_reactants_at_298_K_kJ_mol": {"ωB97M-V": 15.4, "PW6B95-D3(BJ)": 10.9, "PBE0-D3(BJ)": 28.6, "r²SCAN-D4": 51.7, "range": "40.8 kJ/mol, 153% of their mean size", "signs": "agree"}, "entropy_at_298_K_J_mol_K": -170.0, "parting": ["W–H 3.13 Å, order 0.04", "Ti–Cl 2.48 Å, order 0.56"], "forming": ["W–Cl 2.46 Å, order 0.63", "Ti–H 1.64 Å, order 0.90"], "other_bonds_between_the_two": ["W–Ti 3.35 Å, order 0.22", "H–Ti 2.15 Å, order 0.16"], "charge_on_the_first_reactants_atoms_e": 0.45}]}], "rates": {"°C": [100, 200, 300, 400], "log10_rate_constant_cm3_per_molecule_and_s": {"ωB97M-V": [-27.7, -25.1, -23.4, -22.2], "PW6B95-D3(BJ)": [-26.0, -23.8, -22.3, -21.3], "PBE0-D3(BJ)": [-26.6, -24.3, -22.7, -21.6], "r²SCAN-D4": [-28.3, -25.6, -23.9, -22.6], "range": [2.3, 1.8, 1.6, 1.3]}, "ωB97M-V_log10_chance_per_collision": [-18.0, -15.5, -13.8, -12.7], "ωB97M-V_limited_at_300_°C_by": "a saddle", "ωB97M-V_tunnelling_factor_at_the_highest_saddle": [1.0, 1.0, 1.0, 1.0]}, "run_times": ["search over shapes, conformers and spins, with the learned potential OrbMol-v2, 4 runs (5 to 23 atoms): 18 to 280 s each on 4 vCPUs (AMD EPYC, Intel Xeon).", "ωB97X-D3(BJ) relaxations and vibrations, and single points in four functionals, in PySCF, 4 runs (5 to 23 atoms): 83 to 4,897 s each on 8 vCPUs (AMD EPYC, Intel Xeon).", "search for a reaction's path, with the learned potential OrbMol-v2, 2 runs (28 atoms): 1,329 to 1,869 s each on 16 vCPUs (AMD EPYC, Intel Xeon).", "ωB97X-D3(BJ) saddle search and vibrations, and single points in four functionals, in PySCF (28 atoms): 2,860 s on 32 vCPUs (AMD EPYC).", "ωB97X-D3(BJ) relaxation of a complex, its vibrations, and single points in four functionals, in PySCF (28 atoms): 4,952 s on 32 vCPUs (AMD EPYC)."]}